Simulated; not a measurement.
{"formula": "Ca5SbP2", "space_group": "I4/mcm", "property": "Bader charges", "method": {"name": "r²SCAN+rVV10, with Bader's analysis of the density", "program": "our DFT code", "known_error": "In our tests on over 100 crystals, our DFT code's and VASP's mean charges of an element differed by 0.01 e in the median, and by about 0.3 e at most, in perchlorates, where our DFT code's match a calculation with all the electrons."}, "notes": ["A Bader charge is not an oxidation state: in a salt it's usually smaller, and in an alloy it also counts how the atoms share the space.", "Our own script averages the atoms' charges, and gives any maximum of the density on a bond between two like atoms of a non-metal or metalloid to those atoms.", "The values leave out spin–orbit coupling.", "The remaining notes are on the crystal's structure and ground state.", "r²SCAN+rVV10 can choose the wrong magnetic order, or give one to a crystal that really has none."], "caution": "The crystal's structure or ground state is in some doubt; see the notes after the results.", "values": {"mean_charges_e": {"Ca": 1.34, "Sb": -2.15, "P": -2.07}, "mean_basin_volumes_Å3": {"Ca": 15.6, "Sb": 55.9, "P": 35.8}, "electrons_outside_the_atoms_per_formula_unit": 0.42}, "structure": {"cell": {"a": 7.919, "c": 13.588}, "sites": [["Ca", "4c", 0, 0, 0], ["Ca", "16l", 0.1508, 0.6508, 0.1322], ["Sb", "4a", 0, 0, 0.25], ["P", "8h", 0.3423, 0.8423, 0]], "relaxed_in": "r²SCAN+rVV10", "starting_structure": "a guess, made by putting other elements into another crystal's structure, and relaxing or resizing it with learned potentials"}, "ground_state": {"method": "r²SCAN+rVV10", "program": "our DFT code", "energy_above_hull_meV_per_atom": 0, "magnetic_order": "ferromagnetic", "kind_of_order_is_decided_in_this_method": false}, "notes_on_the_results": {"notes": ["The density has maxima away from the nuclei, whose 0.42 electrons per formula unit belong to no atom.", "The basins leave out 3% of the cell, where the density is under 0.001 electrons per bohr³ or belongs to no atom.", "The remaining notes are on the crystal's structure and ground state.", "The magnetic order is undecided, since a rougher run with opposed spins, which are slight within the atomic spheres, ended near or below parallel spins and wasn't followed up.", "In r²SCAN+rVV10, a gap as narrow as this crystal's is often half the real one, or less."]}, "run_times": {"this_property": ["Our DFT code, r²SCAN+rVV10 single point with Bader charges (16 atoms, 5×5×5 k-mesh, spin-polarised): 31 s on 16 vCPUs (AMD EPYC)."]}}